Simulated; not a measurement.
{"film": "amorphous Ga–Zn oxide (Ga:Zn = 1:2)", "defect": "one F in place of an O", "series": "F atoms in place of O in amorphous Ga–Zn oxide (Ga:Zn = 1:2), from site to site", "method": "Plane-wave PAW DFT in our DFT code, at the one k-point (¼, ¼, ¼) and at the film's own fixed lattice. r²SCAN found the structures, with the middle of a smooth cutoff at 330 eV in the searches and then at 540 eV. HSE06, DD-PBE0 and HISS are single points at those structures, at 510 eV. DD-PBE0 has 1/ε∞ = 0.302 of exact exchange, by the film's calculated ε∞, and HISS is a double range-separated hybrid. An even number of electrons was relaxed without spin, and then tested for a lower magnetic state in r²SCAN, but not in the hybrids. \"HSE06, relaxed\" is no single point, but has each structure converged again in HSE06. At each charge DFT relaxed starting structures about the site. Where a first round of those gave a form of the wanted sort, with an even number of electrons, a learned potential proposed more. The lowest form of that sort was taken, which needn't be the lowest in the cell. Where hops were searched, it then settled, step by step, into any lower minimum that it reaches with its charge kept, either over less than 0.2 eV or, if that minimum is no hop away, by a way no higher than its lowest hop. The film wasn't annealed about it. At +1 it's the ion F⁻ at the chosen O's site, or within 2.5 Å of it. At −1, r²SCAN searched for a form that traps two further electrons on metals, of which one lies within 4.2 Å of that site or of the ion. Where there is none, or the level (+1/−1) lies over the conduction edge, it's a shallow donor as far as this search shows, and any such trap is at most metastable. Its starts had the ion at or beside its site, so that form and level are for an ion that has had no time to diffuse away. Parting into a neutral vacancy and a distant ion is often lower, and is estimated apart, where both were calculated. That adds the vacancy's formation energy to that of the added ion that is its cell's lowest in r²SCAN, with no interaction or barrier. Charge 0 wasn't searched, since all three traps of one electron that we tested gave it to the band in a larger cell. A hop moves the defect by over 1.5 Å, or changes which anions are bonded to each other. It keeps its charge all the way, and in r²SCAN has a barrier back of at least 0.15 eV. Ways on which the charge leaves for a band weren't aimed at, and don't count. A move of under 2.5 Å counts only if the ion both loses a metal and gains one. Changing places with an O was hardly searched. A hop may only cross the void that it's in, and leaving that can take several times as much, so the lowest doesn't show how mobile it is. Its hops were aimed at places between the film's atoms. Most leave its own site vacant, though an O may move in. Those by way of a second vacancy, which may be far lower, weren't searched. A hop's barrier is r²SCAN's highest saddle over the start, with no zero-point energy or correction for images. Where it has several, those within 0.1 eV of that one were tested too, and some lower ones, as where its prefactor is large. Its rate adds the waiting time over any of them that lengthens the wait by a quarter or more in some method. An untested one may still be the slowest. A rate is along that one way, and counts no time in any minimum but the start. A hop's end may fall further. A single hop may be undone, so these aren't the activation energies of diffusion. Climbing-image nudged elastic bands (NEBs) ran towards the likeliest neighbouring minima. A saddle was sought at each hump, and any that converged was relaxed down both sides, until saddles, or NEBs with no hump, joined the two ends, or a few rounds had run. The lowest hops found are given, with each sort of end in turn. Rates are from harmonic transition-state theory with quantum modes and no thermal expansion, times Skodje and Truhlar's tunnelling factor for a parabolic barrier. A prefactor is one saddle's rate divided by exp(−barrier/kT), so it includes the zero-point energy, which the barrier leaves out. Every method's rate has r²SCAN's prefactor, in which any other mode within 15 cm⁻¹ of zero counts as 15. The modes are the whole cell's, at the lower cutoff. Structures and charges are r²SCAN's. A way that was still unjoined after a few rounds of NEBs was dropped, unless those put it under every joined hop, in which case more were run. In, Ga and Zn count as bonded to O, F or N within 2.65, 2.35 and 2.5 Å, and to Cl within 0.35 more. Two anions are bonded within 2.1 Å, or 2.3 with Cl. A metal's count of O leaves out an added O₂. Its bond to O is broken or made if it passes that length by 0.15 Å on both sides.", "film's_making": "The film is modelled by 7 cubic, periodic and stoichiometric cells of 156 atoms, with no surface and no hydrogen of their own. A learned potential cooled each from a melt, at 30 K/ps from 1,900 to 700 K, at no pressure. Most compositions were cooled more slowly, but those like this one then tend to crystallise. 1 more of this film's cells was dropped for beginning to crystallise. r²SCAN relaxed the cells to zero pressure, though a cube keeps a shear stress of about 1 GPa, and aged them: it put a vacancy (neutral, and +2) or a proton at each O, or a hydride beside each metal atom, relaxed, undid that and relaxed again, and kept any form that was over 0.04 eV lower with no O–O or metal–metal bond. A wider search can still find lower ones. A sputtered or ALD film isn't made so, and its structure may differ.", "known_errors": "At 14 sites of seven such defects in two compositions, r²SCAN's search was repeated with about twice the starts and paths. Two, of F and Cl in an O's place, found lower starts and hadn't ended. Of the others' 14 lowest barriers, eight stayed within 0.05 eV, and six fell, by 3 to 23%, so a lower hop is often missed. Converged again in cells four times as large, in r²SCAN at the lower cutoff, 13 barriers moved by 0.06 eV (root mean square; 4% of their mean), and one of them by about 20%. Another, which moves 26 atoms, didn't converge there. At the same structures, 94 r²SCAN barriers, none of them O₂'s, differed in VASP by 0.05 eV (root mean square; 4% of their mean), and the oxide ion's by 9%. Against the RPA at the same structures, 131 barriers of F, Cl, N₂ and the oxide ion differed by 8% in r²SCAN, 4% in HSE06, 5% in DD-PBE0 and 14% in HISS (root mean squares, over their mean of 1.3 eV). These defects' prefactors weren't tested, and nor was the harmonic approximation.", "lab_check": "We know of no measured barrier or rate that is surely this defect's, so these values are unchecked.", "cell": {"atoms": "Ga24 Zn48 O84", "side_Å": 12.61, "film's_density_g/cm³": 5.14}, "site": "cell 3, site 124 (GaZn3), an O that was chosen at random, apart from its cell's others", "charges": [{"charge": "+1", "start": {"it_is": "a fluoride ion", "its_anions": [{"atom": "F", "its_metals_(and_how_many_O_each_has)": "Ga at 1.86 Å (3 O), Zn at 2.15 Å (3 O)", "Bader_charge_e": -0.79}]}, "search": "18 relaxations at neighbouring places, 13 NEBs and 13 saddles, some of which may be the same", "hops": [{"hop": "F moves to another place", "its_move_Å": 3.34, "its_metals": {"kept": "none", "lost": "GaZn", "gained": "GaZn"}, "from_its_site_at_the_start_and_the_end_Å": [0.7, 3.2], "an_O_ends_within_1_Å_of_where_it_was": false, "saddles_on_the_way": 1, "film's_change": {"furthest_move": "F by 3.34 Å", "move_over_0.5_Å": "1 F, 3 O, 1 Ga and 2 Zn", "bonds_broken": "2 Zn–O", "bonds_made": "1 Ga–O and 4 Zn–O"}, "saddle": {"its_unstable_mode_moves_most": "F", "its_anions": [{"atom": "F", "its_metals_(and_how_many_O_each_has)": "Ga at 2.21 Å (4 O), Zn at 2.21 Å (4 O)", "Bader_charge_e": -0.81}], "atoms_within_3.5_Å_of_the_moving_F_xyz": "F 0.00 0.00 0.00; Ga 2.17 0.38 -0.05; Zn 0.49 -1.44 1.61; Ga 0.35 -1.54 -1.84; Zn -1.35 1.89 1.01; O 1.92 -0.69 -1.58; O 2.05 -0.18 1.74; O -1.48 -1.18 -2.07; O -1.35 -1.24 2.29; O 2.01 2.08 -0.72; O -0.23 1.75 2.52; Zn 0.60 2.64 -1.82; O -2.94 0.82 1.39; O -0.16 1.33 -3.09; O 0.68 -3.33 0.69", "imaginary_wavenumber_cm⁻¹": 133}, "end": {"it_is": "a fluoride ion", "its_anions": [{"atom": "F", "its_metals_(and_how_many_O_each_has)": "Ga at 1.89 Å (4 O), Zn at 2.01 Å (4 O)", "Bader_charge_e": -0.79}]}, "end_over_the_start_eV": {"r²SCAN": 1.69, "HSE06": 1.83, "DD-PBE0": 1.88, "HISS": 1.99}, "barrier_eV": {"r²SCAN": 1.9, "HSE06": 2.08, "DD-PBE0": 2.17, "HISS": 2.38, "HSE06, relaxed": 2.08}, "barrier's_range_across_methods": {"eV": 0.48, "percent_of_their_mean": 22}, "zero-point_change_eV": -0.07, "rates": {"100 °C": {"prefactor_THz": 79.0, "log10_of_the_rate_per_second": {"r²SCAN": -11.8, "HSE06": -14.2, "DD-PBE0": -15.4, "HISS": -18.3, "HSE06, relaxed": -14.2}, "range_in_decades": 6.4}, "250 °C": {"prefactor_THz": 58.0, "log10_of_the_rate_per_second": {"r²SCAN": -4.6, "HSE06": -6.3, "DD-PBE0": -7.2, "HISS": -9.2, "HSE06, relaxed": -6.3}, "range_in_decades": 4.6}, "400 °C": {"prefactor_THz": 51.0, "log10_of_the_rate_per_second": {"r²SCAN": -0.6, "HSE06": -1.9, "DD-PBE0": -2.5, "HISS": -4.1, "HSE06, relaxed": -1.9}, "range_in_decades": 3.6}}, "notes": ["At the end, relaxing in HSE06 led to another structure, with a move of 0.7 Å, so that has no value."]}], "barriers_of_the_other_hops_that_were_found,_in_r²SCAN_at_the_lower_cutoff_eV": [2.43, 2.85, 3.14]}], "note_on_the_runs": "A run of rough relaxations has up to four, with the time of all and the steps of the longest.", "run_times": ["rough r²SCAN relaxations of a search, in our DFT code, 5 runs (156 atoms): 258 to 1,328 s each on 4 vCPUs (AMD EPYC 9755, Intel Xeon).", "rough r²SCAN bands, with their saddles and descents, in our DFT code, 13 runs (156 atoms): 180 to 4,301 s each on 4 vCPUs (AMD EPYC, AMD EPYC 9755, Intel Xeon).", "r²SCAN saddle search and single point, in our DFT code (156 atoms): 180 s on 8 vCPUs (AMD EPYC).", "single points in HSE06, DD-PBE0, HISS, with the search for lower states, in our DFT code, 2 runs (156 atoms): 36 to 38 s each on one H100.", "HSE06 saddle search and single point, in our DFT code (156 atoms): 23 s on one H100.", "r²SCAN relaxation and single point, in our DFT code (156 atoms): 152 s on 8 vCPUs (Intel Xeon).", "HSE06 relaxation and single point, in our DFT code (156 atoms): 23 s on one H100.", "the whole cell's rough r²SCAN force constants, by finite differences, in our DFT code, 2 runs (156 atoms): 167 to 170 s each on one H100."]}